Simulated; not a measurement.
{"formula": "Y2Rh3IrGe4", "space_group": "P-4m2", "property": "plasma frequency and Fermi velocity", "method": {"name": "r²SCAN", "program": "The DFT code and BoltzTraP2 26.3.1", "known_error": "In our tests on 28 metals, its plasma frequencies missed the measured ones by 13% in the median and were mostly too high, most of all in the magnets Fe and FeSn, at 1.7 and 2.6 times the measured."}, "notes": ["BoltzTraP2 interpolated the bands from 5024 irreducible k-points. The sums over the Fermi surface are at 300 K, without spin–orbit coupling. The plasma frequency is Drude's, unscreened. All electrons are taken to have one mean free path λ, which isn't calculated. Correlations that make electrons heavier are left out."], "structure": {"cell": {"a": 4.115, "c": 10.294}, "sites": [["Y", "2g", 0, 0.5, 0.2519], ["Rh", "1a", 0, 0, 0], ["Rh", "1b", 0.5, 0.5, 0], ["Rh", "1c", 0.5, 0.5, 0.5], ["Ir", "1d", 0, 0, 0.5], ["Ge", "2g", 0, 0.5, 0.6289], ["Ge", "2g", 0, 0.5, 0.8728]], "relaxed_in": "r²SCAN", "starting_structure": "a guess, made by putting other elements into another crystal's structure, and relaxing or resizing it with learned potentials"}, "values": {"plasma_frequency_eV": 3.89, "rms_fermi_velocity_1e5_m_per_s": 4.63, "resistivity_times_mean_free_path_1e-16_ohm_m2": 18.0, "lowest_plasma_frequency_eV": 3.43, "highest_plasma_frequency_eV": 4.68, "resistivity_times_mean_free_path_along_best_axis_1e-16_ohm_m2": 14.0, "resistivity_times_mean_free_path_along_worst_axis_1e-16_ohm_m2": 20.9}, "ground_state": {"method": "r²SCAN", "program": "dft", "energy_above_hull_meV_per_atom": 1, "magnetic_order": "none"}, "notes_on_the_results": {"notes": ["The plasma frequency is 3.43 eV in the ab plane and 4.68 along c, with a root mean square of 3.89. On their own k-mesh, these sums have 0.47 states per eV and atom at the Fermi level.", "The resistivity times λ is 20.9 × 10⁻¹⁶ Ω m² in the ab plane and 14.0 along c, with a harmonic mean of 18.0."]}, "run_times": {"this_property": ["r²SCAN single point with band energies (10 atoms, 256 k-points, bands at 50 k-points): 22 s on 4 vCPUs (AMD EPYC).", "r²SCAN single point with band energies, 14 runs (10 atoms, 256 k-points): from 12 s (bands at 126 k-points) to 51 s (bands at 1,256 k-points) on 16 vCPUs (AMD EPYC), summing to 7.5 min.", "BoltzTraP2, band interpolation and Boltzmann transport, 5 runs (10 atoms, 6 bands): from 4 s (50 irreducible k-points) to 46 s (1,887 irreducible k-points) on 4 vCPUs (AMD EPYC), summing to 75 s.", "BoltzTraP2, band interpolation and Boltzmann transport (10 atoms, 6 bands, 5,024 irreducible k-points): 1.9 min on 32 vCPUs (AMD EPYC).", "Together these used 3.1 vCPU-hours."]}}